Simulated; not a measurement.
{"formula": "FrAu", "space_group": "Pm-3m", "property": "effective masses", "method": {"name": "r²SCAN without spin–orbit coupling or phonons, as the bare bands' conductivity masses, averaged over each edge's carriers at 300 K", "program": "The DFT code and BoltzTraP2 26.3.1", "known_error": "In our tests against HSE06 with spin–orbit coupling, r²SCAN's mean masses were 8% off for the electrons of 12 semiconductors and 13% off for the holes of nine, which were mostly too light."}, "notes": ["The distance to the next band is the least at one k-point, among the states within 0.1 eV of the edge.", "Spin–orbit coupling on its heavy atoms can change the masses markedly.", "The remaining notes are on the crystal's structure and ground state.", "Nearly all the compounds of Fr from which the hull is built are copies of like elements' compounds, so a missing competing phase is likelier than usual.", "In an intermetallic compound, boride, carbide or silicide of a transition metal, the gap in r²SCAN can be too wide as well as too narrow."], "values": {"electron_mass_mₑ": 0.22, "electron_density_of_states_mass_mₑ": 0.51, "effective_density_of_conduction_states_at_300_K_per_cm3": 9.1e+18, "conduction_bottom_at": "X", "distance_to_the_next_conduction_band_eV": 3.36, "hole_mass_mₑ": 0.28, "hole_density_of_states_mass_mₑ": 0.27, "effective_density_of_valence_states_at_300_K_per_cm3": 3.4e+18, "valence_top_at": "R", "distance_to_the_next_valence_band_eV": 1.69}, "structure": {"cell": {"a": 4.343}, "sites": [["Fr", "1a", 0, 0, 0], ["Au", "1b", 0.5, 0.5, 0.5]], "relaxed_in": "r²SCAN", "starting_structure": "a guess, made by putting other elements into another crystal's structure, with its cell estimated from like compounds, by learned potentials and a fit to DFT's volumes"}, "ground_state": {"method": "r²SCAN", "program": "dft", "energy_above_hull_meV_per_atom": 8, "magnetic_order": "none"}, "notes_on_the_results": {"notes": ["The remaining notes are on the crystal's structure and ground state.", "The crystal lies 8 meV per atom above another structure of this formula, one built by analogy with a form of CsAu, in space group Cmcm."]}, "run_times": {"this_property": ["r²SCAN single point with band energies, 6 runs (2 atoms, 108 k-points): from 4 s (bands at 40 k-points) to 17 s (bands at 320 k-points) on 4 vCPUs (Intel Xeon), summing to 51 s.", "BoltzTraP2, band interpolation and Boltzmann transport (2 atoms, 2 bands, 247 irreducible k-points): 16 s on 4 vCPUs (AMD EPYC).", "Together these used 4.5 vCPU-minutes."]}}